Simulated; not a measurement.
{"series": "Local modes of N_i in wurtzite GaN, by charge", "what_changes": "the charge", "about": "These values are gathered from the members' own records, and the series may have further members that aren't given here. A pair of members is compared in the methods that have both. The methods disagree on it if two put it in opposite orders, each by more than any stated margin, and it's otherwise too close to tell if one is within that margin. Signs are counted likewise. A percentage is null where the mean size is within the margin. Agreement between methods doesn't show that they're right.", "quantities": [{"quantity": "the harmonic wavenumber of the highest local vibrational mode of the defect's light atoms and their neighbours, in cm⁻¹", "methods_and_checks": ["Plane-wave PAW DFT in VASP, by finite displacements, in cells of 64 to 224 sites. Each method relaxes the defect itself, on one fixed lattice. A mode counts as local only outside the host's phonon bands, so a defect with none may still vibrate faster than one whose mode lies in a gap between them. Another method's value is for the mode that is highest in r²SCAN, though it may not be that method's own highest. It's r²SCAN's value times their ratio, which may be from a smaller cell or fewer k-points. A small v is a vacancy. For modes of heavier atoms, r²SCAN passed a check against 45 measured lines in semiconductors, with none in an oxide. It found no mode for one. Its harmonic values of the rest were 2.0% off on average and 9% at worst, and its changes between defects in one host were 8% off, with the right sign in 269 of the 270 that were over 3%. HSE06 was about 2% off, and PBEsol and RPBE 3 to 4% too low."], "members": [{"member": "-1", "note": "In r²SCAN it lies 43% above the host's phonon bands. The light atom with the largest share is N (44%), which is nearest to N at 1.45 Å and Ga at 1.84 Å.", "r²SCAN": 1062.0, "HSE06": 1120.0, "PBEsol": 1073.0, "RPBE": 1061.0}, {"member": "0", "note": "In r²SCAN it lies 70% above the host's phonon bands. The light atom with the largest share is N (48%), which is nearest to N at 1.35 Å and Ga at 1.89 Å.", "r²SCAN": 1258.0, "HSE06": 1323.0, "PBEsol": 1256.0, "RPBE": 1245.0}, {"member": "+1", "note": "In r²SCAN it lies 103% above the host's phonon bands. The light atom with the largest share is N (49%), which is nearest to N at 1.27 Å and Ga at 1.95 Å.", "r²SCAN": 1509.0, "HSE06": 1582.0, "PBEsol": 1494.0, "RPBE": 1485.0}, {"member": "+2", "note": "In r²SCAN it lies 140% above the host's phonon bands. The light atom with the largest share is N (50%), which is nearest to N at 1.19 Å and Ga at 2.07 Å.", "r²SCAN": 1780.0, "HSE06": 1930.0, "PBEsol": 1729.0, "RPBE": 1727.0}], "agreement": {"margin": 10.0, "all methods": {"on_each_member's_sign": {"agree": 4, "disagree": 0}, "on_each_pair's_order": {"agree": 6, "disagree": 0}}, "HSE06 against r²SCAN": {"on_each_member's_sign": {"agree": 4, "disagree": 0}, "on_each_pair's_order": {"agree": 6, "disagree": 0}, "mean_difference": 86.5, "mean_absolute_difference_as_percent_of_the_mean_size": 6.2, "mean_absolute_difference_in_changes_between_members_as_percent_of_their_mean_size": 11.8}, "PBEsol against r²SCAN": {"on_each_member's_sign": {"agree": 4, "disagree": 0}, "on_each_pair's_order": {"agree": 6, "disagree": 0}, "mean_difference": -14.2, "mean_absolute_difference_as_percent_of_the_mean_size": 1.4, "mean_absolute_difference_in_changes_between_members_as_percent_of_their_mean_size": 8.3}, "RPBE against r²SCAN": {"on_each_member's_sign": {"agree": 4, "disagree": 0}, "on_each_pair's_order": {"agree": 6, "disagree": 0}, "mean_difference": -22.8, "mean_absolute_difference_as_percent_of_the_mean_size": 1.6, "mean_absolute_difference_in_changes_between_members_as_percent_of_their_mean_size": 6.9}}}]}